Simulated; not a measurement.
{"formula": "Ag3PoF7", "space_group": "Cm", "property": "band gap", "method": {"name": "HSE06, without phonons or spin–orbit coupling, but for the values that name the coupling", "program": "dft", "known_error": "We have no test against measurement on compounds of Po or At, and in our tests on 56 of Tl, Pb or Bi, HSE06 without spin–orbit coupling missed the measured gap by 0.5 eV on average, and was usually too wide."}, "notes": ["HSE06's band edges were sought on its k-mesh, at points where the ground state's bands lie at or near their edges, and where its own levels pointed to a narrower gap. So a place that symmetry doesn't fix is usually taken from those bands, and is only rough.", "The change that spin–orbit coupling makes to the gap is from HSE06 made self-consistent with it.", "In our tests on 16 gaps under 4 eV, HSE06 with the coupling was 0.2 eV narrower than measured on average, and it can be 1 eV narrower in an ionic crystal.", "Coordinates of k are in the reciprocal axes of the conventional cell.", "The remaining notes are on the crystal's structure and ground state.", "Nearly all the compounds of Po from which the hull is built are copies of like elements' compounds, so a missing competing phase is likelier than usual."], "caution": "The crystal's structure or ground state is in some doubt; see the notes after the results.", "values": {"band_gap_eV": 3.95, "gap_type": "indirect", "valence_top_at": "near k = (0.08, 0.37, 0.29)", "conduction_bottom_at": "zone-boundary point k = (0, 0, 0.5)", "least_direct_gap_eV": 4.0, "least_direct_gap_at": "near k = (0.04, 0, 0.26)", "band_gap_with_spin_orbit_eV": 3.63, "least_direct_gap_with_spin_orbit_eV": 3.7}, "structure": {"cell": {"a": 7.769, "b": 7.873, "c": 6.412, "beta": 119.89}, "sites": [["Ag", "2a", 0, 0, 0], ["Ag", "4b", -0.0246, 0.2131, 0.3699], ["Po", "2a", 0.4283, 0, 0.871], ["F", "2a", 0.0941, 0, 0.6894], ["F", "2a", 0.3548, 0, 0.1741], ["F", "2a", 0.6621, 0, 0.7876], ["F", "4b", 0.1233, 0.3017, 0.1154], ["F", "4b", 0.3324, 0.204, 0.6157]], "relaxed_in": "r²SCAN", "starting_structure": "a guess, made by putting other elements into another crystal's structure, with its cell estimated from like compounds, by learned potentials and a fit to DFT's volumes"}, "ground_state": {"method": "r²SCAN", "program": "dft", "energy_above_hull_meV_per_atom": 0, "band_gap_eV": 2.6, "band_gap_with_spin_orbit_eV": 2.34, "magnetic_order": "none"}, "notes_on_the_results": {"notes": ["The remaining notes are on the crystal's structure and ground state.", "The crystal's relaxation moved far from the starting structure."]}, "run_times": {"this_property": ["HSE06 single point with band energies, 2 runs (11 atoms): 37 s (3×3×3 k-mesh, bands at 5 k-points) and 74 s (60 k-points, bands at 7 k-points) on 16 vCPUs (Intel Xeon).", "HSE06+SOC single point with band energies (11 atoms, 3×3×3 k-mesh, bands at 5 k-points): 5.6 min on 16 vCPUs (Intel Xeon).", "Together these used 2.0 vCPU-hours."]}}